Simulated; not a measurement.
{"formula": "HfRhAl2", "space_group": "Cmcm", "property": "Bader charges", "method": {"name": "r²SCAN, with Bader's analysis of the density", "program": "our DFT code", "known_error": "In our tests on over 100 crystals, our DFT code's and VASP's mean charges of an element differed by 0.01 e in the median, and by about 0.3 e at most, in perchlorates, where our DFT code's match a calculation with all the electrons."}, "notes": ["A Bader charge is not an oxidation state: in a salt it's usually smaller, and in an alloy it also counts how the atoms share the space.", "Our own script averages the atoms' charges, and gives any maximum of the density on a bond between two like atoms of a non-metal or metalloid to those atoms.", "Electrons between the atoms, as in an electride, count as an atom's unless the density has a maximum there.", "The values leave out spin–orbit coupling."], "structure": {"cell": {"a": 4.135, "b": 9.616, "c": 6.659}, "sites": [["Hf", "4c", 0, 0.0719, 0.25], ["Rh", "4c", 0, 0.7921, 0.25], ["Al", "8f", 0, 0.3614, 0.0503]], "relaxed_in": "r²SCAN", "starting_structure": "a guess, made by putting other elements into a known structure and scaling its cell"}, "values": {"mean_charges_e": {"Hf": 1.53, "Rh": -3.72, "Al": 1.1}, "mean_basin_volumes_Å3": {"Hf": 15.2, "Rh": 30.0, "Al": 10.5}}, "ground_state": {"method": "r²SCAN", "program": "our DFT code", "energy_above_hull_meV_per_atom": 54, "magnetic_order": "none"}, "run_times": {"this_property": ["Our DFT code, r²SCAN single point with Bader charges (8 atoms, 800 k-points): 40 s on 4 vCPUs (AMD EPYC)."]}}